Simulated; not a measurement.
{"series": "Core-level shifts of the host's atoms around a guest on a site of Ga next to Ti on a site of Ga in β-Ga₂O₃", "what_changes": "the guest and the charge, and with them at times the shape or the kind of site", "about": "These values are gathered from the members' own records, and the series may have further members that aren't given here. A pair of members is compared in the methods that have both. The methods disagree on it if two put it in opposite orders, each by more than any stated margin, and it's otherwise too close to tell if one is within that margin. Signs are counted likewise. A percentage is null where the mean size is within the margin. Agreement between methods doesn't show that they're right.", "quantities": [{"quantity": "the O 1s shift of any O that is bonded to H, or else of the defect's own O, or else of the one whose bonds it changes most, or if our count of bonds finds none, of the one within 5.5 Å that has the largest initial-state shift, against its own site in the perfect crystal (or, if it's on none, the mean of the sites), in eV", "methods_and_checks": ["Each is a ΔSCF shift in VASP, with a whole core hole, on r²SCAN's structure in a cell of 170 sites, and is positive for a higher binding energy. A small v is a vacancy. This method missed its lab check: r²SCAN's shifts of hosts' atoms were a mean 56% off those measured for the same bonds at surfaces, at interfaces and in films, mostly too large at charged defects and too small at neutral ones, and its shifts of guests were 89% off. That of Si–H in silicon had the wrong sign, and no metal's line was checked."], "members": [{"member": "Al_Ga–Ti_Ga(+1)", "note": "The O is on or near a site of its own, 1.9 Å from the nearest part of the defect, and has 1 Ga at 1.88 Å, 1 Ti at 1.89 Å and 1 Al at 1.96 Å. The site of Ga that holds Al is of kind 2 of 2, which has 6 O at 1.94 to 2.07 Å in the perfect crystal. The site of Ga that holds Ti is of kind 2 of 2, which has 6 O at 1.94 to 2.07 Å in the perfect crystal.", "r²SCAN": 0.74, "HSE06": 0.78, "PBEsol": 0.69}, {"member": "Be_Ga–Ti_Ga(0)", "note": "The O is on or near a site of its own, 1.8 Å from the nearest part of the defect, and has 1 Ti at 1.81 Å, 1 Be at 1.87 Å and 1 Ga at 2.03 Å. The site of Ga that holds Be is of kind 1 of 2, which has 4 O at 1.84 to 1.87 Å in the perfect crystal. The site of Ga that holds Ti is of kind 2 of 2, which has 6 O at 1.94 to 2.08 Å in the perfect crystal.", "r²SCAN": -0.13, "HSE06": -0.11, "PBEsol": -0.14}, {"member": "Ca_Ga–Ti_Ga(0)", "note": "The O is on or near a site of its own, 1.8 Å from the nearest part of the defect, and has 1 Ti at 1.81 Å, 1 Ga at 1.85 Å and 1 Ca at 2.26 Å. The site of Ga that holds Ca is of kind 2 of 2, which has 6 O at 1.94 to 2.07 Å in the perfect crystal. The site of Ga that holds Ti is of kind 2 of 2, which has 6 O at 1.94 to 2.07 Å in the perfect crystal. Another O's initial-state shift in r²SCAN is the other way, -0.85 eV against this one's +0.32.", "r²SCAN": 0.06, "HSE06": 0.1, "PBEsol": 0.04}, {"member": "In_Ga–Ti_Ga(+1)", "note": "The O is on or near a site of its own, 1.9 Å from the nearest part of the defect, and has 1 Ga at 1.87 Å, 1 Ti at 1.87 Å and 1 In at 2.16 Å. The site of Ga that holds In is of kind 2 of 2, which has 6 O at 1.94 to 2.07 Å in the perfect crystal. The site of Ga that holds Ti is of kind 2 of 2, which has 6 O at 1.94 to 2.07 Å in the perfect crystal.", "r²SCAN": 0.64, "HSE06": 0.69, "PBEsol": 0.59}, {"member": "Li_Ga–Ti_Ga(-1)", "note": "The O is on or near a site of its own, 1.8 Å from the nearest part of the defect, and has 1 Ti at 1.79 Å, 1 Ga at 1.84 Å and 1 Li at 2.21 Å. The site of Ga that holds Li is of kind 2 of 2, which has 6 O at 1.94 to 2.07 Å in the perfect crystal. The site of Ga that holds Ti is of kind 2 of 2, which has 6 O at 1.94 to 2.07 Å in the perfect crystal.", "r²SCAN": -0.44, "HSE06": -0.43, "PBEsol": -0.45}], "agreement": {"margin": 0.1, "all methods": {"on_each_member's_sign": {"agree": 4, "disagree": 0, "too_close_to_tell": 1}, "on_each_pair's_order": {"agree": 9, "disagree": 0, "too_close_to_tell": 1}}, "HSE06 against r²SCAN": {"on_each_member's_sign": {"agree": 4, "disagree": 0, "too_close_to_tell": 1}, "on_each_pair's_order": {"agree": 9, "disagree": 0, "too_close_to_tell": 1}, "mean_difference": 0.032, "mean_absolute_difference_as_percent_of_the_mean_size": 8.0, "mean_absolute_difference_in_changes_between_members_as_percent_of_their_mean_size": 3.2}, "PBEsol against r²SCAN": {"on_each_member's_sign": {"agree": 4, "disagree": 0, "too_close_to_tell": 1}, "on_each_pair's_order": {"agree": 9, "disagree": 0, "too_close_to_tell": 1}, "mean_difference": -0.028, "mean_absolute_difference_as_percent_of_the_mean_size": 7.0, "mean_absolute_difference_in_changes_between_members_as_percent_of_their_mean_size": 3.8}}}]}